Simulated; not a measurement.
{"series": "Substitutional Ar at the 1/2⟨111⟩ screw dislocation in bcc elements", "what_changes": "the host", "about": "These values are gathered from the members' own records, and the series may have further members that aren't given here. A pair of members is compared in the methods that have both. The methods disagree on it if two put it in opposite orders, each by more than any stated margin, and it's otherwise too close to tell if one is within that margin. Signs are counted likewise. A percentage is null where the mean size is within the margin. Agreement between methods doesn't show that they're right.", "quantities": [{"quantity": "the binding energy at the best place found, in eV (positive for attraction)", "methods_and_checks": ["Plane-wave PAW DFT, on periodic arrays of dislocations 1 to 4 nm apart. PBEsol relaxed the structures, or RPBE those of Fe, Co and Ni, and the other methods are single points. This kind of calculation narrowly missed its check against measurements. r²SCAN gave 9 of 13 bindings within a factor of 1.5 (median error 18%), while H in Al, N in Fe, O in Ta and Ag in Al were 36 to 70% too weak. Differences between like cases had 13 of 16 signs right, but a median error of 53%, where 50% was allowed. That covers only the hosts Al, Fe, Ni, Cu, Ag, Ta and W."], "members": [{"member": "Nb", "PBEsol": 0.57, "r²SCAN": 0.53, "RPBE": 0.6}, {"member": "Mo", "PBEsol": 1.23, "r²SCAN": 1.61, "RPBE": 1.37}, {"member": "Ta", "PBEsol": 0.57, "r²SCAN": 0.54, "RPBE": 0.58}, {"member": "W", "PBEsol": 1.47, "r²SCAN": 1.81, "RPBE": 1.51}], "agreement": {"margin": 0.03, "all methods": {"on_each_member's_sign": {"agree": 4, "disagree": 0}, "on_each_pair's_order": {"agree": 5, "disagree": 0, "too_close_to_tell": 1}}, "r²SCAN against PBEsol": {"on_each_member's_sign": {"agree": 4, "disagree": 0}, "on_each_pair's_order": {"agree": 5, "disagree": 0, "too_close_to_tell": 1}, "mean_difference": 0.163, "mean_absolute_difference_as_percent_of_the_mean_size": 20.6, "mean_absolute_difference_in_changes_between_members_as_percent_of_their_mean_size": 48.5}, "RPBE against PBEsol": {"on_each_member's_sign": {"agree": 4, "disagree": 0}, "on_each_pair's_order": {"agree": 5, "disagree": 0, "too_close_to_tell": 1}, "mean_difference": 0.055, "mean_absolute_difference_as_percent_of_the_mean_size": 5.7, "mean_absolute_difference_in_changes_between_members_as_percent_of_their_mean_size": 11.9}}}]}